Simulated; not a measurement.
{"formula": "RuTa4S8", "space_group": "P6_3/mmc", "property": "orbital make-up of the electronic states", "method": {"name": "r²SCAN, with Löwdin's projections of the states", "program": "our DFT code", "known_error": "In our tests on 61 crystals, our DFT code and VASP agreed within 0.05 eV on a centre and 1 point on a share nine times in ten, but another choice of orbitals often changes a share by 10 to 60% of itself, and typically moves a centre by 0.1 eV, or by 0.3 for an early metal's d and 0.7 for a metal's p."}, "notes": ["Our DFT code projects the states on free atoms' orbitals, made orthogonal by Löwdin's method, and our own script averages over energy, so counts and shares are approximate.", "A shell's centre is the mean energy of the middle 80% of its filled states, over all its element's atoms, and its marks are the means around their 10% and 90% points. Its count includes its share of the bonds, so a formally empty shell has one too.", "Energies are from the Fermi level, and states are counted down to −12 eV, or −17 for Ta 5d and S 3p. A shell may have gaps between its marks, so its centre is a mean and needn't be a level. Weight in a distant band can pull a mark far out, and the centre too.", "Densities of states are of both spins, and are converged to about 5%, except beside narrow peaks and in dips. Those at the Fermi level are averaged over about 0.1 eV, so beside a steep edge they take in its tail.", "The rest of the states lies in shells that aren't named, such as most elements' outer s, or in no orbital, as between the atoms. Most metals' empty p shells aren't projected on, so their neighbours' counts and shares take in part of that weight.", "These states are calculated without spin–orbit coupling, which would split Ta 5d."], "values": {"filled_shells": {"Ru 4d": {"electrons_per_atom": 7.0, "centre_eV": -2.69, "lower_mark_eV": -6.1, "upper_mark_eV": -0.8}, "Ta 5d": {"electrons_per_atom": 4.0, "centre_eV": null, "lower_mark_eV": null, "upper_mark_eV": -0.5}, "S 3p": {"electrons_per_atom": 4.4, "centre_eV": -4.23, "lower_mark_eV": -6.5, "upper_mark_eV": -2.0}}, "states_at_the_fermi_level_per_eV_per_atom": 0.2, "mean_states_per_eV_per_atom_in_ranges_from_the_fermi_level": {"−1.5 to 0 eV": 0.52, "−0.3 to 0 eV": 0.39, "0 to 0.3 eV": 0.16, "0 to 1.5 eV": 0.23}, "shares_at_the_fermi_level_percent": {"Ta 5d": 58, "S 3p": 22, "Ru 4d": 15, "the rest": 5}, "states_at_the_fermi_level_per_eV_per_atom_of_its_element": {"Ru 4d": 0.38, "Ta 5d": 0.37, "S 3p": 0.071}}, "structure": {"cell": {"a": 6.638, "c": 11.995}, "sites": [["Ru", "2a", 0, 0, 0], ["Ta", "2b", 0, 0, 0.25], ["Ta", "6h", 0.4934, 0.9868, 0.25], ["S", "4f", "1/3", "2/3", 0.116], ["S", "12k", 0.1663, 0.3326, 0.6209]], "relaxed_in": "r²SCAN", "starting_structure": "a guess, made by putting other elements into another crystal's structure, and relaxing or resizing it with learned potentials"}, "ground_state": {"method": "r²SCAN", "program": "our DFT code", "energy_above_hull_meV_per_atom": 0, "magnetic_order": "none"}, "notes_on_the_results": {"notes": ["Part of Ta 5d lies far down, among the s bands, which pull its lower mark down to −9.9 eV, and can pull its centre too, which comes out at −3.46 eV, so neither is given as a value.", "Within 1.5 eV of the Fermi level the density of states, per eV and atom and averaged over about 0.1 eV, is highest (1.06) at −1.20 eV. It stays above half of that from −1.38 to −1.07 eV. Within 1.5 eV of the Fermi level it is lowest (0.15) at +0.20 eV."]}, "run_times": {"this_property": ["Our DFT code, r²SCAN single point with density of states (26 atoms, 108 k-points, 864-point k-mesh for the density of states): 35 s on 16 vCPUs (AMD EPYC)."]}}